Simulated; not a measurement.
{"material": "Pm-3m RuAl(110) on I-42d CdSnP₂(110)", "family": "metals on semiconductors and insulators", "design": {"substrate": "CdSnP2", "film": "RuAl", "fit": 1}, "method": "One abrupt interface between two stoichiometric slabs in vacuum, at 0 K, with the film strained to the substrate. Indices are on the axes of each space group's standard setting. Each crystal was relaxed beforehand in r²SCAN+rVV10 in VASP. The learned potential PET-MAD ranked its faces and endings, and with D3 chose the arrangement, and but for magnetic metals and some other magnets set the film's thinning and inner displacements and each slab's far face, which DFT holds as they are. r²SCAN+rVV10 in our DFT code (PAW, 480 eV, dipole correction) relaxed up to 6 Å on each side of the interface, and the same atoms of each slab alone, for up to three pairs of endings. The values are those of the pair with the highest work of separation less the cost of its two cuts, which is the potential's less what the bare slabs gain in DFT. Band edges are those of the unstrained bulk crystals in HSE06, plus any spin–orbit shift from r²SCAN in VASP, lined up by the atoms' potentials in each slab's middle, and followed to the interface along any field there.", "check_against_measurements": {"summary": "The barriers were compared with published measurements on 249 pairs, whatever face was measured and with a pair's two barriers related by its measured gap, and were 0.45 eV off for electrons and 0.53 for holes (root mean square), with the largest misses on wide gaps. Their differences between two substrates under one metal beat predicting none, though for electrons only narrowly without the gaps of over 5 eV, but those between two metals on one substrate didn't: they were 0.44 eV off against 0.38, though 70% of those measured at 0.2 eV or more had the right sign. The works were compared with those of 62 pairs, mostly from liquid drops on ceramics or glass and then raised by 28% (the median by which the solid metals' calculated surface energies exceed their liquids' measured surface tensions), and were 0.76 J/m² too high on average, most of all on nitrides, SiC and diamond, and their differences were worse than predicting none (1.04 against 0.54 J/m²). The dipole is unchecked. Where two metals' barriers were calculated to differ by 0.65 eV or more, the measured difference was typically a third of that, so a ranking of metals is the calculation's, and may not hold in real contacts. The 25 electron barriers that were calculated at 0.6 eV or less, with 1.5 eV or more for holes, were 0.5 eV too low on average. About a fifth of the library was added after this comparison: most of its magnets, ordered alloys and semimetals, every crystal of over 24 atoms, and those with Pr, Nd or a noble gas. Eleven electron barriers with those metals, seven of them Cr's, were then 0.77 eV off, or 0.43 without Cr on BN, which was 2.2 eV too low. Three more were stopped unfinished.", "properties": {"electron barrier": {"bar": "missed, with an error in a change of substrate of 0.63 eV, against a bar of 0.40 and 1.31 for predicting no change", "least_change_taken_as_resolved": "0.65 eV"}, "hole barrier": {"bar": "missed, with an error in a change of substrate of 0.80 eV, against a bar of 0.40 and 1.71 for predicting no change", "least_change_taken_as_resolved": "0.8 eV"}}, "failed": {"a barrier's change between two metals on one substrate": "an error of 0.44 eV, against a bar of 0.40 and 0.38 for predicting no change", "work of separation": "an error in a change of 1.04 J/m², against a bar of 0.45 and 0.54 for predicting no change"}}, "known_limit": "Against measurements of liquid metals on crystals with a gap, this method's works of separation did worse than predicting no change. They are those of ideal, clean faces, and can be many times the measured ones, above all on diamond, SiC and nitrides. Our DFT code often warns that a k-mesh, which is shifted off Γ, lacks the crystal's symmetry. For 107 bulk crystals with that warning, the HSE06 gaps were within 0.1 eV of VASP's. Its effect on the slabs is untested.", "warnings": ["Nothing tests how far the two crystals would react in time, or whether this interface could be grown. Other faces, endings or oxygen contents can give very different values."], "substrate": {"formula": "CdSnP2", "space_group": "I-42d", "lattice_lengths_A": [5.911, 5.911, 11.564], "face": "(110)", "cells_in_the_ending": 1, "outer_planes_before_relaxing": "CdSnP₂, CdSnP₂ at 2.1 Å", "on_the_relaxed_bare_face": "each element's outermost atom lies at a depth of 0.0 Å for P, 0.8 Å for Cd and 0.8 Å for Sn", "hse06_gap_eV": 1.2, "r2scan_rvv10_gap_without_spin_orbit_coupling_eV": 0.82, "spin_orbit_coupling_included": true, "bare_ionisation_energy_eV": 5.59, "bare_electron_affinity_eV": 4.39}, "film": {"formula": "RuAl", "space_group": "Pm-3m", "lattice_lengths_A": [2.979, 2.979, 2.979], "face": "(110)", "cells_in_the_ending": 1, "outer_planes_before_relaxing": "RuAl, RuAl at 2.1 Å", "on_the_relaxed_bare_face": "each element's outermost atom lies at a depth of 0.0 Å for Ru and 0.0 Å for Al", "note": "The lattice lengths are the unstrained crystal's, and the bare levels the strained film's.", "bare_work_function_eV": 4.85}, "fit": "4 cells of RuAl(110) on 1 of CdSnP₂(110), with [1-1-2] along [1-11], in 48.3 Å² and 92 atoms; the film is strained by −0.8% and −2.9% in the plane and +1.6% along its normal", "values": {"electron_barrier_eV": 0.29, "hole_barrier_eV": 0.91, "work_of_separation_J_per_m2": 2.63, "shortest_distance_across_A": 2.23, "interface_dipole_eV": 0.17}, "standard_errors": {}, "definitions": {"electron_barrier_eV": "The substrate's conduction edge less the Fermi level.", "hole_barrier_eV": "The Fermi level less the substrate's valence edge.", "work_of_separation_J_per_m2": "The energy to part the interface into two relaxed slabs, with the film still strained.", "shortest_distance_across_A": "The shortest distance between an atom of the substrate and one of the film.", "interface_dipole_eV": "How far joining raises the film's levels against the substrate's, from where a common vacuum level puts them."}, "search": ["the learned potential PET-MAD, with D3's dispersion, relaxed 32 placings, and has a work of separation of 2.61 J/m² for this one", "CdSnP₂ ends, before relaxing and in one cell of its face, in CdSnP₂, CdSnP₂ at 2.1 Å", "RuAl ends, before relaxing and in one cell of its face, in RuAl, RuAl at 2.1 Å"], "other_endings": [], "bonding": "shortest distance across 2.23 Å (Ru–P, the film's atom first); contacts within 1.17 times their covalent radii and 0.7 Å of both atoms' shortest: Ru–P 8.3 per nm² at 2.23–2.33 Å, Al–P 2.1 per nm² at 2.64 Å, Al–Cd 4.1 per nm² at 2.74–3.01 Å, Al–Sn 4.1 per nm² at 2.75–2.97 Å, Ru–Sn 4.1 per nm² at 2.81–2.96 Å, Ru–Cd 2.1 per nm² at 2.89 Å", "structure": {"cell_A": [[7.135, 0.0, 0.0], [-2.236, 6.775, 0.0], [0.0, 0.0, 48.0]], "symbols": "P Cd Sn P P Cd Sn P P Cd Sn P P Cd Sn P P Cd Sn P P Cd Sn P P Cd Sn P P Cd Sn P P Cd Sn P P Cd Sn P P Cd Sn P Ru Al Ru Al Ru Al Ru Al Ru Al Ru Al Ru Al Ru Al Ru Al Ru Al Ru Al Ru Al Ru Al Ru Al Ru Al Ru Al Ru Al Ru Al Ru Al Ru Al Ru Al Ru Al Ru Al Ru Al", "substrate_atoms": 44, "positions_from_the_learned_potential_A": [[2.39, 6.08, 6.97], [2.16, 3.69, 7.75], [6.72, 0.17, 7.77], [-0.14, 2.6, 7.25], [-1.05, 5.94, 9.39], [1.39, 6.76, 9.28], [5.98, 3.43, 9.4], [3.62, 2.55, 9.48], [0.04, 2.58, 11.48], [7.12, 0.01, 11.54], [2.43, 3.39, 11.53], [2.46, 5.91, 11.51], [3.6, 2.51, 13.57], [-1.12, 3.39, 13.6], [3.57, -0.0, 13.6], [-1.05, 5.95, 13.63], [2.52, 5.95, 15.66], [2.45, 3.39, 15.69], [0.0, 0.0, 15.69], [0.03, 2.51, 15.72], [-1.08, 5.9, 17.75], [1.33, 6.78, 17.78], [-1.12, 3.39, 17.78], [3.64, 2.57, 17.81], [0.07, 2.57, 19.84], [0.0, 0.0, 19.87], [2.45, 3.39, 19.87], [2.48, 5.9, 19.9], [3.6, 2.51, 21.93], [-1.12, 3.39, 21.96], [3.57, -0.0, 21.96], [-1.05, 5.95, 21.99], [2.52, 5.95, 24.03], [2.43, 3.39, 24.01], [7.13, 0.01, 24.02], [0.03, 2.53, 24.11], [-1.08, 5.92, 26.07], [3.6, 0.04, 26.14], [6.01, 3.38, 26.19], [3.62, 2.58, 26.12], [-0.55, 2.49, 28.54], [4.73, 6.62, 28.05], [2.4, 3.29, 28.17], [2.05, 5.97, 28.51], [6.87, 0.06, 41.03], [2.24, 5.99, 41.01], [3.41, 5.14, 38.89], [5.7, 0.91, 38.92], [6.87, 0.06, 36.79], [2.24, 5.99, 36.77], [3.41, 5.15, 34.64], [5.71, 0.91, 34.67], [6.88, 0.07, 32.51], [2.25, 5.98, 32.47], [3.43, 5.12, 30.2], [5.68, 0.9, 30.5], [-0.16, 5.14, 41.03], [4.58, 4.3, 41.01], [5.75, 3.45, 38.89], [-1.33, 5.99, 38.92], [-0.16, 5.15, 36.79], [4.58, 4.3, 36.77], [5.76, 3.45, 34.65], [-1.33, 6.0, 34.67], [-0.17, 5.14, 32.56], [4.57, 4.3, 32.56], [5.75, 3.43, 30.35], [-1.31, 5.99, 30.48], [4.53, 1.75, 41.03], [2.13, 0.91, 41.01], [3.3, 0.06, 38.89], [3.36, 2.6, 38.92], [4.53, 1.76, 36.79], [2.13, 0.91, 36.77], [3.31, 0.06, 34.65], [3.36, 2.61, 34.67], [4.54, 1.74, 32.57], [2.12, 0.92, 32.54], [3.31, 0.03, 30.34], [3.41, 2.56, 30.56], [2.19, 3.45, 41.03], [-0.21, 2.6, 41.01], [0.96, 1.76, 38.89], [1.01, 4.3, 38.92], [2.19, 3.45, 36.79], [-0.21, 2.61, 36.77], [0.96, 1.76, 34.64], [1.02, 4.3, 34.67], [2.19, 3.45, 32.53], [-0.2, 2.6, 32.47], [1.01, 1.81, 30.12], [0.97, 4.32, 30.54]], "relaxed_positions_A": [[2.39, 6.08, 6.97], [2.16, 3.69, 7.75], [6.72, 0.17, 7.77], [-0.14, 2.6, 7.25], [-1.05, 5.94, 9.39], [1.39, 6.76, 9.28], [5.98, 3.43, 9.4], [3.62, 2.55, 9.48], [0.04, 2.58, 11.48], [7.12, 0.01, 11.54], [2.43, 3.39, 11.53], [2.46, 5.91, 11.51], [3.6, 2.51, 13.57], [-1.12, 3.39, 13.6], [3.57, 0.0, 13.6], [-1.05, 5.95, 13.63], [2.52, 5.95, 15.66], [2.45, 3.39, 15.69], [0.0, 0.0, 15.69], [0.03, 2.51, 15.72], [-1.08, 5.9, 17.75], [1.33, 6.78, 17.78], [-1.12, 3.39, 17.78], [3.64, 2.57, 17.81], [0.07, 2.57, 19.84], [0.0, 0.0, 19.87], [2.45, 3.39, 19.87], [2.48, 5.9, 19.9], [3.6, 2.51, 21.93], [-1.12, 3.39, 21.96], [3.57, 0.0, 21.96], [-1.05, 5.95, 21.99], [2.53, 5.94, 24.03], [2.45, 3.38, 24.04], [7.14, 0.01, 24.04], [0.05, 2.52, 24.09], [-1.03, 5.93, 26.08], [3.63, 0.08, 26.14], [6.07, 3.39, 26.2], [3.67, 2.62, 26.14], [-0.58, 2.42, 28.54], [4.72, 6.54, 28.06], [2.31, 3.32, 28.14], [2.03, 5.94, 28.51], [6.84, 0.07, 41.05], [2.21, 6.0, 41.03], [3.38, 5.15, 38.92], [5.67, 0.92, 38.94], [6.85, 0.08, 36.81], [2.21, 6.0, 36.8], [3.37, 5.16, 34.65], [5.68, 0.92, 34.68], [6.85, 0.08, 32.52], [2.22, 6.0, 32.47], [3.4, 5.13, 30.2], [5.65, 0.91, 30.51], [-0.18, 5.15, 41.05], [4.55, 4.31, 41.03], [5.73, 3.46, 38.92], [-1.36, 6.0, 38.94], [-0.18, 5.16, 36.81], [4.56, 4.31, 36.8], [5.73, 3.46, 34.66], [-1.36, 6.01, 34.69], [-0.19, 5.16, 32.59], [4.55, 4.31, 32.56], [5.72, 3.45, 30.34], [-1.34, 5.99, 30.52], [4.5, 1.76, 41.05], [2.1, 0.92, 41.03], [3.28, 0.07, 38.92], [3.33, 2.61, 38.94], [4.5, 1.77, 36.81], [2.11, 0.92, 36.8], [3.28, 0.07, 34.66], [3.33, 2.62, 34.69], [4.51, 1.76, 32.58], [2.1, 0.93, 32.55], [3.25, 0.06, 30.32], [3.39, 2.58, 30.55], [2.16, 3.46, 41.05], [-0.24, 2.61, 41.03], [0.93, 1.77, 38.92], [0.99, 4.31, 38.94], [2.16, 3.46, 36.81], [-0.24, 2.62, 36.8], [0.93, 1.77, 34.65], [0.99, 4.3, 34.68], [2.16, 3.46, 32.53], [-0.23, 2.61, 32.47], [1.0, 1.82, 30.11], [0.94, 4.34, 30.56]], "largest_force_eV_per_A": 0.054}, "run_times": ["structure search with the learned potential PET-MAD and D3 (92 atoms): 130 s on 16 vCPUs (AMD EPYC).", "r²SCAN+rVV10 potentials and edges of a bulk crystal in our DFT code (8 atoms): 12 s on 16 vCPUs (AMD EPYC).", "HSE06 band edges of a bulk crystal in our DFT code (8 atoms): 9 s on 16 vCPUs (AMD EPYC).", "r²SCAN+rVV10 relaxation of a slab in our DFT code, 3 runs (44 to 92 atoms): 63 to 338 s each on 16 vCPUs (AMD EPYC).", "r²SCAN+rVV10 single point of a slab in our DFT code, 3 runs (44 to 92 atoms): 45 to 247 s each on 16 vCPUs (AMD EPYC)."]}